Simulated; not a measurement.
{"material": "amorphous Ge₃₄Si₁₄Sb₉Se₄₃", "family": "chalcogenide glasses", "design": {"Ge": 34, "As": 0, "Sb": 9, "Si": 14, "Ga": 0, "chalcogens": {"Se": 100}}, "nominal_atomic_percent": {"Ge": 34, "Si": 14, "Sb": 9, "Se": 43.0}, "method": "One small cell of this glass, which a learned potential quenched from the melt. r²SCAN-D3 in the DFT code relaxed the atoms without spin, in a cell whose volume the potential had set, and HSE06 was run on the result. A gap lies between a cell's highest filled and lowest empty levels at Γ. The gap without tail states leaves about four orbitals per hundred atoms out of each band. The formation energy is from the elements' crystals, with no correction. The quench is many orders of magnitude faster than any real melt's, and the glass has no hydrogen or pores, so a deposited film may be denser or lighter. This composition may crystallise or unmix when it is really melted. In tests r²SCAN-D3 lowered the potential's resting cells by 20 to 75 meV/atom, so the potential's structures are approximate.", "check_against_measurements": "None of these values has been checked against measurements.", "atoms_in_the_cell": {"Ge": 27, "Sb": 8, "Se": 34, "Si": 11}, "shows_crystalline_order": false, "formation_energy_ev_per_atom": -0.103, "r2scan_gap_ev": 0.725, "r2scan_gap_without_tail_states_ev": 1.551, "hse06_gap_ev": 1.049, "hse06_gap_without_tail_states_ev": 1.943, "relaxation": {"converged": true, "steps": 21, "energy_change_ev": -3.799, "largest_force_left_ev_per_angstrom": 0.051}, "structure_from_the_learned_potential": {"cubic_cell_side_angstrom": 13.14, "positions_angstrom": {"Ge": [[3.376, 3.102, 3.952], [6.448, 8.183, 8.943], [6.517, 8.173, 2.635], [6.189, 5.971, 10.181], [4.252, 1.177, 1.419], [10.465, 10.265, 10.169], [9.582, 3.176, 11.769], [1.746, 8.075, 6.094], [6.971, 6.138, 1.329], [4.6, 4.557, 8.906], [5.641, 5.348, 12.503], [10.018, 8.489, 12.451], [6.448, 2.389, 1.54], [11.785, 2.538, 1.025], [7.731, 4.98, 7.154], [0.379, 9.346, 2.965], [0.326, 5.415, 9.694], [7.623, 10.513, 5.62], [4.19, 10.539, 10.641], [12.018, 5.388, 6.34], [0.671, 0.856, 1.887], [3.866, 8.431, 3.192], [7.176, 11.906, 1.961], [5.685, 3.455, 6.954], [8.644, 2.051, 9.553], [7.355, 11.246, 8.08], [9.648, 5.293, 5.613]], "Sb": [[3.848, 2.331, 10.2], [12.842, 1.656, 8.706], [2.411, 0.751, 8.223], [9.276, 5.764, 13.115], [6.091, 1.365, 8.618], [13.091, 2.879, 6.099], [8.089, 0.999, 5.91], [6.66, 4.389, 3.284]], "Se": [[12.219, 10.685, 8.476], [6.414, 3.015, 12.362], [1.914, 11.334, 10.743], [12.027, 3.363, 11.899], [1.914, 7.62, 1.734], [2.305, 9.961, 4.51], [3.246, 5.041, 12.444], [5.652, 12.281, 11.51], [9.554, 7.534, 4.725], [1.241, 4.02, 2.896], [6.343, 12.037, 4.233], [9.951, 10.734, 5.002], [3.402, 6.474, 4.842], [8.374, 5.292, 9.482], [2.818, 6.243, 8.78], [0.025, 11.779, 0.912], [10.695, 4.843, 2.047], [9.612, 12.779, 9.681], [12.115, 6.829, 8.193], [9.828, 1.056, 0.156], [6.284, 7.07, 6.653], [0.603, 7.285, 11.3], [8.713, 9.189, 8.571], [11.437, 0.753, 4.209], [2.262, 1.222, 12.974], [9.682, 2.546, 7.38], [10.202, 9.447, 1.578], [4.925, 10.098, 8.353], [12.927, 7.13, 4.582], [2.575, 2.863, 6.46], [2.963, 0.661, 3.404], [7.64, 9.187, 12.33], [3.492, 10.829, 1.032], [4.327, 8.36, 11.763]], "Si": [[11.302, 12.72, 8.082], [5.211, 12.246, 0.616], [9.225, 4.006, 3.626], [7.943, 9.706, 1.404], [7.384, 8.191, 4.912], [1.58, 6.159, 3.49], [10.287, 12.759, 5.917], [8.304, 0.88, 1.855], [9.372, 1.685, 3.769], [2.789, 6.816, 11.054], [1.963, 12.026, 12.916]]}}, "structure_relaxed_by_dft": {"cubic_cell_side_angstrom": 13.14, "positions_angstrom": {"Ge": [[3.804, 3.623, 4.343], [7.014, 8.263, 8.732], [6.232, 8.155, 2.711], [6.592, 6.069, 10.065], [4.257, 1.226, 1.646], [10.561, 9.933, 9.914], [9.372, 3.201, 11.543], [0.851, 8.412, 5.937], [7.137, 6.247, 1.406], [4.946, 4.55, 8.939], [5.982, 5.531, 12.448], [10.551, 8.761, 0.067], [6.369, 2.476, 1.414], [11.609, 2.218, 0.582], [8.121, 4.372, 7.27], [0.013, 9.408, 2.557], [0.985, 5.167, 9.467], [7.378, 10.197, 5.92], [3.934, 10.79, 10.654], [12.067, 5.075, 6.044], [0.301, 1.027, 2.087], [3.76, 8.933, 3.422], [6.99, 11.793, 2.067], [5.798, 3.45, 6.847], [8.532, 1.645, 9.535], [6.68, 10.805, 8.408], [9.663, 5.134, 5.489]], "Sb": [[3.955, 2.385, 10.189], [12.882, 1.755, 8.271], [2.636, 1.24, 7.807], [9.486, 6.183, 0.156], [5.969, 1.229, 8.484], [0.088, 2.703, 5.558], [7.908, 0.786, 5.809], [6.793, 4.361, 3.193]], "Se": [[12.419, 10.666, 8.29], [6.466, 3.15, 12.274], [1.706, 11.608, 10.936], [11.985, 2.877, 11.512], [2.193, 7.832, 1.764], [0.951, 10.424, 4.478], [3.557, 5.386, 12.481], [5.581, 12.213, 11.743], [9.413, 7.241, 4.448], [1.782, 4.187, 2.799], [6.303, 11.882, 4.438], [9.753, 10.384, 5.617], [3.098, 7.022, 5.085], [8.769, 5.147, 9.522], [3.253, 6.418, 8.794], [12.825, 12.007, 0.828], [10.797, 4.414, 1.813], [9.826, 12.648, 9.594], [12.49, 6.315, 7.972], [9.612, 0.789, 0.049], [6.367, 6.836, 6.712], [0.721, 7.168, 11.053], [9.411, 8.384, 8.437], [11.193, 0.339, 4.069], [2.197, 1.432, 0.23], [9.632, 2.377, 7.466], [10.065, 9.722, 2.311], [4.161, 10.774, 8.333], [12.735, 6.854, 4.206], [2.367, 3.574, 6.545], [3.598, 1.162, 3.9], [8.085, 9.066, 12.578], [3.116, 11.053, 1.319], [4.339, 8.7, 11.767]], "Si": [[11.444, 12.686, 7.932], [4.981, 12.232, 0.844], [9.303, 3.793, 3.503], [7.869, 9.624, 1.662], [7.271, 7.954, 4.931], [1.71, 6.32, 3.413], [10.109, 12.555, 5.966], [8.098, 0.782, 1.762], [9.232, 1.477, 3.682], [2.956, 7.033, 11.025], [1.743, 12.278, 13.101]]}}, "run_times": ["a learned potential's quench at 0.5 K/ps in LAMMPS, 4 melts to a run, 4 runs (400 atoms): 6,610 to 6,831 s each on 4 vCPUs (AMD EPYC).", "a learned potential's quench of 6 small cells in LAMMPS (80 atoms): 292 s on 4 vCPUs (AMD EPYC).", "r²SCAN-D3 relaxation, 6 runs (78 to 81 atoms): 135 to 252 s each on 16 vCPUs (AMD EPYC, Intel Xeon).", "r²SCAN-D3 single point, 6 runs (78 to 81 atoms): 8 to 34 s each on 16 vCPUs (AMD EPYC, Intel Xeon).", "HSE06 single point, 6 runs (78 to 81 atoms): 31 to 122 s each on 16 vCPUs (AMD EPYC, Intel Xeon)."]}